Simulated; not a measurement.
{"formula": "Mo3Mn3Si2", "space_group": "R32", "property": "magnetocrystalline anisotropy and orbital moments", "method": {"name": "r²SCAN with spin–orbit coupling, in the projected form, by second variation, summed by tetrahedra, without the spins' canting", "program": "dft", "known_error": "On 20 ferromagnetic metals in our tests, given their measured structures and orders, it had the measured easy direction for 16 and the anisotropy constant within a factor of two for 10, but another order can reverse its sign. r²SCAN has no unique form for spins that can tilt. On 60 random magnets with small cells, in the DFT code but with smearing, older PAW data and coarser k-meshes, the spin–orbit part in its multicollinear form, which we trust less, differed from the projected form's by a median of 21%, and had the other sign for 6."}, "notes": ["The anisotropy is for 0 K, and includes the dipolar energy. We haven't tested the orbital moments against measurements.", "The remaining notes are on the crystal's structure and ground state.", "r²SCAN can give a metal moments that are too large, or that the real one lacks, and can choose the wrong order."], "caution": "The crystal's structure or ground state is in some doubt; see the notes after the results.", "structure": {"cell": {"a": 6.698, "c": 8.309}, "sites": [["Mo", "9d", 0.7522, 0, 0], ["Mn", "9e", 0.2509, 0, 0.5], ["Si", "6c", 0, 0, 0.2563]], "relaxed_in": "r²SCAN", "starting_structure": "a guess, made by putting other elements into another crystal's structure, and relaxing or resizing it with learned potentials"}, "values": {"anisotropy_constant_MJ_per_m3": 0.17, "anisotropy_energy_meV_per_magnetic_atom": 0.037, "easy_axis": "[1 0.50 0.41]", "hard_axis": "b", "direction_is_clear_of_the_k_point_error": true, "orbital_moments_μB": {"spins along [1 0.50 0.41]": {"Mo": 0.005, "Mn": 0.018}, "spins along [−0.85 −0.42 1]": {"Mo": 0.001, "Mn": 0.017}}}, "ground_state": {"method": "r²SCAN", "program": "dft", "energy_above_hull_meV_per_atom": 140, "magnetic_order": "antiferromagnetic", "kind_of_order_is_decided_in_this_method": false}, "notes_on_the_results": {"notes": ["In the calculated order, spins are opposed in 2/3 of the Mn–Mn pairs at 2.91 Å and in none at 2.93 Å. The real crystal's pattern can be another.", "Spin–orbit coupling is added to the collinear state by second variation. In r²SCAN the spin moments within atomic spheres are Mo ±0.24 and ±0.04; Mn ±2.62 and ±2.56 μB.", "The easiest direction is [1 0.50 0.41]. Spins along [−0.85 −0.42 1] cost 0.0371 meV per magnetic atom more, and along b, the hardest, 0.0486. The barrier between the first two is K = 0.166 MJ/m³, to within about 0.014 from the k-points and how they are summed. The order has less symmetry than the crystal, and this is for the domain whose spins are reversed by the shortest step along [1 2 −1] and kept by that along [211].", "In meV per magnetic atom, the energy along [−0.85 −0.42 1] less that along [1 0.50 0.41] is made of +0.051 from spin–orbit coupling in second variation with smearing, −0.001 from removing the smearing and −0.013 from the dipolar fields between the atoms (without a sample's shape). Half the change in each element's spin–orbit energy is Mo −0.023, Mn +0.075, Si +0.000. That splits what two elements cause together equally between them, and would add up to the first part if second order were exact.", "Orbital moments are means over a site's atoms, projected on orthogonalised (Löwdin) atomic orbitals, in second variation, and positive where parallel to the atom's spin.", "The dipolar part is summed over the spin density of the run without spin–orbit coupling. It leaves out each atom's field on itself, taking an atom to be all the points that lie nearest to it. With touching spheres as the atoms, it would be −0.012 meV per magnetic atom, in place of −0.013.", "In its projected form, r²SCAN sees the spin density only along the direction that is being tested, so a tilt of the spins away from that direction has no exchange field. Symmetry lets the spins cant when they lie along some of these directions. The projected form leaves out the energy of that canting, which can exceed the whole anisotropy, and reverse its sign.", "The finest k-mesh has 1,792 points. The directions' energies are summed on it by tetrahedra, which have no smearing but converge more slowly with the k-mesh. The density, the spin and orbital moments and the elements' shares have a Gaussian smearing of 0.1 eV. The PAW data and the cutoff, of 528 eV, are the defaults of the DFT code.", "The remaining notes are on the crystal's structure and ground state.", "In its magnetic order, a distortion strains the crystal by up to 0.7% and shifts atoms by up to 0.03 Å, which is averaged out in the structure that is given."]}, "run_times": {"this_property": ["r²SCAN single point (16 atoms, 224 k-points, spin-polarised): 36 s on 8 vCPUs (Intel Xeon).", "NumPy and SciPy, dipolar sum over the spin density: 4 s on 8 vCPUs (Intel Xeon).", "r²SCAN single point with force-theorem magnetic anisotropy, continued from the converged state (16 atoms, 224 k-points, 1,792-point k-mesh for the non-self-consistent bands, spin-polarised): 11 min on 8 vCPUs (Intel Xeon).", "Together these used 95 vCPU-minutes."]}}